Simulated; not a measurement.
{"series": "Ordered monolayers: R–PO(OH)₂ → RPO₃H* + H*; bare AlN(10-10); 3.24 molecules per nm²", "what_changes": "the tail", "about": "These values are gathered from the members' own records, and the series may have further members that aren't given here. A pair of members is compared in the methods that have both. The methods disagree on it if two put it in opposite orders, each by more than any stated margin, and it's otherwise too close to tell if one is within that margin. Signs are counted likewise. A percentage is null where the mean size is within the margin. Agreement between methods doesn't show that they're right.", "quantities": [{"quantity": "the energy of the equation, per molecule, in eV", "methods_and_checks": ["Plane-wave PAW DFT in VASP 6.6.1, at 0 K with no vibrations. rev-vdW-DF2 relaxed the structures, and r²SCAN+rVV10, optB88-vdW and BEEF-vdW are single points on those. These calculations missed our marks against measured monolayers, as their changes of work function are off by 69 to 87%, mostly too negative, and their energies are unchecked. A second, harder search of 55 random layers found a packing over 0.1 eV lower for 3 of them, by up to 0.3 eV (16%). It moved their changes of work function, which depend strongly on the packing, by about 0.14 eV (12%) on average, and by up to 1.6 eV."], "members": [{"member": "R = ethyl", "note": "Protons moved as it relaxed. In each cell the molecules have given 2 to the face, where by the equation they give 1. The values are of the relaxed structure.", "rev-vdW-DF2": -6.7, "r²SCAN+rVV10": -7.13, "optB88-vdW": -6.95, "BEEF-vdW": -6.37}, {"member": "R = butyl", "note": "Protons moved as it relaxed. In each cell the molecules have given 2 to the face, where by the equation they give 1. The values are of the relaxed structure.", "rev-vdW-DF2": -6.8, "r²SCAN+rVV10": -7.23, "optB88-vdW": -7.11, "BEEF-vdW": -6.43}, {"member": "R = 1H,1H,2H,2H-perfluorohexyl", "note": "Protons moved as it relaxed. In each cell the molecules have given 2 to the face, where by the equation they give 1. The values are of the relaxed structure.", "rev-vdW-DF2": -6.99, "r²SCAN+rVV10": -7.48, "optB88-vdW": -7.45, "BEEF-vdW": -6.82}, {"member": "R = pentafluorophenyl", "note": "Protons moved as it relaxed. In each cell the molecules have given 4 to the face, where by the equation they give 2. The values are of the relaxed structure.", "rev-vdW-DF2": -6.96, "r²SCAN+rVV10": -7.44, "optB88-vdW": -7.35, "BEEF-vdW": -6.7}, {"member": "R = phenyl", "note": "Protons moved as it relaxed. In each cell the molecules have given 2 to the face, where by the equation they give 1. The values are of the relaxed structure.", "rev-vdW-DF2": -6.78, "r²SCAN+rVV10": -7.22, "optB88-vdW": -7.08, "BEEF-vdW": -6.49}, {"member": "R = benzyl", "note": "Protons moved as it relaxed. In each cell the molecules have given 2 to the face, where by the equation they give 1. The values are of the relaxed structure.", "rev-vdW-DF2": -6.91, "r²SCAN+rVV10": -7.35, "optB88-vdW": -7.25, "BEEF-vdW": -6.51}, {"member": "R = 1H,1H,2H,2H-perfluorodecyl", "note": "Protons moved as it relaxed. In each cell the molecules have given 2 to the face, where by the equation they give 1. The values are of the relaxed structure.", "rev-vdW-DF2": -7.26, "r²SCAN+rVV10": -7.82, "optB88-vdW": -7.95, "BEEF-vdW": -7.23}, {"member": "R = 11-aminoundecyl", "note": "Protons moved as it relaxed. In each cell the molecules have given 2 to the face, where by the equation they give 1. The values are of the relaxed structure.", "rev-vdW-DF2": -7.37, "r²SCAN+rVV10": -7.78, "optB88-vdW": -7.94, "BEEF-vdW": -6.93}, {"member": "R = 11-hydroxyundecyl", "note": "Protons moved as it relaxed. In each cell the molecules have given 2 to the face, where by the equation they give 1. The values are of the relaxed structure.", "rev-vdW-DF2": -7.35, "r²SCAN+rVV10": -7.75, "optB88-vdW": -7.9, "BEEF-vdW": -7.03}, {"member": "R = undec-10-enyl", "note": "Protons moved as it relaxed. In each cell the molecules have given 2 to the face, where by the equation they give 1. The values are of the relaxed structure.", "rev-vdW-DF2": -7.27, "r²SCAN+rVV10": -7.68, "optB88-vdW": -7.8, "BEEF-vdW": -6.9}, {"member": "R = undecyl", "note": "Protons moved as it relaxed. In each cell the molecules have given 2 to the face, where by the equation they give 1. The values are of the relaxed structure.", "rev-vdW-DF2": -7.29, "r²SCAN+rVV10": -7.7, "optB88-vdW": -7.83, "BEEF-vdW": -6.86}, {"member": "R = 12,12,12-trifluorododecyl", "note": "Protons moved as it relaxed. In each cell the molecules have given 2 to the face, where by the equation they give 1. The values are of the relaxed structure.", "rev-vdW-DF2": -7.45, "r²SCAN+rVV10": -7.87, "optB88-vdW": -8.06, "BEEF-vdW": -7.1}, {"member": "R = biphenyl-4-yl", "note": "Protons moved as it relaxed. In each cell the molecules have given 2 to the face, where by the equation they give 1. The values are of the relaxed structure.", "rev-vdW-DF2": -7.14, "r²SCAN+rVV10": -7.59, "optB88-vdW": -7.59, "BEEF-vdW": -6.78}, {"member": "R = dodecyl", "note": "Protons moved as it relaxed. In each cell the molecules have given 2 to the face, where by the equation they give 1. The values are of the relaxed structure.", "rev-vdW-DF2": -7.4, "r²SCAN+rVV10": -7.8, "optB88-vdW": -7.97, "BEEF-vdW": -7.01}, {"member": "R = octadecyl", "note": "Protons moved as it relaxed. In each cell the molecules have given 2 to the face, where by the equation they give 1. The values are of the relaxed structure.", "rev-vdW-DF2": -7.87, "r²SCAN+rVV10": -8.26, "optB88-vdW": -8.65, "BEEF-vdW": -7.36}], "agreement": {"margin": 0.1, "all methods": {"on_each_member's_sign": {"agree": 15, "disagree": 0}, "on_each_pair's_order": {"agree": 73, "disagree": 3, "too_close_to_tell": 29}}, "r²SCAN+rVV10 against rev-vdW-DF2": {"on_each_member's_sign": {"agree": 15, "disagree": 0}, "on_each_pair's_order": {"agree": 80, "disagree": 0, "too_close_to_tell": 25}, "mean_difference": -0.437, "mean_absolute_difference_as_percent_of_the_mean_size": 6.1, "mean_absolute_difference_in_changes_between_members_as_percent_of_their_mean_size": 12.9}, "optB88-vdW against rev-vdW-DF2": {"on_each_member's_sign": {"agree": 15, "disagree": 0}, "on_each_pair's_order": {"agree": 83, "disagree": 0, "too_close_to_tell": 22}, "mean_difference": -0.489, "mean_absolute_difference_as_percent_of_the_mean_size": 6.8, "mean_absolute_difference_in_changes_between_members_as_percent_of_their_mean_size": 49.0}, "BEEF-vdW against rev-vdW-DF2": {"on_each_member's_sign": {"agree": 15, "disagree": 0}, "on_each_pair's_order": {"agree": 75, "disagree": 3, "too_close_to_tell": 27}, "mean_difference": 0.335, "mean_absolute_difference_as_percent_of_the_mean_size": 4.7, "mean_absolute_difference_in_changes_between_members_as_percent_of_their_mean_size": 34.7}}}, {"quantity": "the change of work function, in eV", "methods_and_checks": ["Plane-wave PAW DFT in VASP 6.6.1, at 0 K with no vibrations. rev-vdW-DF2 relaxed the structures, and r²SCAN+rVV10, optB88-vdW and BEEF-vdW are single points on those. These calculations missed our marks against measured monolayers, as their changes of work function are off by 69 to 87%, mostly too negative, and their energies are unchecked. A second, harder search of 55 random layers found a packing over 0.1 eV lower for 3 of them, by up to 0.3 eV (16%). It moved their changes of work function, which depend strongly on the packing, by about 0.14 eV (12%) on average, and by up to 1.6 eV."], "members": [{"member": "R = ethyl", "note": "Protons moved as it relaxed. In each cell the molecules have given 2 to the face, where by the equation they give 1. The values are of the relaxed structure.", "rev-vdW-DF2": 0.68, "r²SCAN+rVV10": 0.8, "optB88-vdW": 0.7, "BEEF-vdW": 0.89}, {"member": "R = butyl", "note": "Protons moved as it relaxed. In each cell the molecules have given 2 to the face, where by the equation they give 1. The values are of the relaxed structure.", "rev-vdW-DF2": 0.74, "r²SCAN+rVV10": 0.86, "optB88-vdW": 0.76, "BEEF-vdW": 0.93}, {"member": "R = 1H,1H,2H,2H-perfluorohexyl", "note": "Protons moved as it relaxed. In each cell the molecules have given 2 to the face, where by the equation they give 1. The values are of the relaxed structure.", "rev-vdW-DF2": 2.59, "r²SCAN+rVV10": 2.73, "optB88-vdW": 2.62, "BEEF-vdW": 2.8}, {"member": "R = pentafluorophenyl", "note": "Protons moved as it relaxed. In each cell the molecules have given 4 to the face, where by the equation they give 2. The values are of the relaxed structure.", "rev-vdW-DF2": 2.29, "r²SCAN+rVV10": 2.4, "optB88-vdW": 2.32, "BEEF-vdW": 2.52}, {"member": "R = phenyl", "note": "Protons moved as it relaxed. In each cell the molecules have given 2 to the face, where by the equation they give 1. The values are of the relaxed structure.", "rev-vdW-DF2": 0.67, "r²SCAN+rVV10": 0.79, "optB88-vdW": 0.69, "BEEF-vdW": 0.88}, {"member": "R = benzyl", "note": "Protons moved as it relaxed. In each cell the molecules have given 2 to the face, where by the equation they give 1. The values are of the relaxed structure.", "rev-vdW-DF2": 0.93, "r²SCAN+rVV10": 1.06, "optB88-vdW": 0.95, "BEEF-vdW": 1.11}, {"member": "R = 1H,1H,2H,2H-perfluorodecyl", "note": "Protons moved as it relaxed. In each cell the molecules have given 2 to the face, where by the equation they give 1. The values are of the relaxed structure.", "rev-vdW-DF2": 2.64, "r²SCAN+rVV10": 2.78, "optB88-vdW": 2.67, "BEEF-vdW": 2.86}, {"member": "R = 11-aminoundecyl", "note": "Protons moved as it relaxed. In each cell the molecules have given 2 to the face, where by the equation they give 1. The values are of the relaxed structure.", "rev-vdW-DF2": 0.01, "r²SCAN+rVV10": 0.12, "optB88-vdW": 0.04, "BEEF-vdW": 0.22}, {"member": "R = 11-hydroxyundecyl", "note": "Protons moved as it relaxed. In each cell the molecules have given 2 to the face, where by the equation they give 1. The values are of the relaxed structure.", "rev-vdW-DF2": 1.24, "r²SCAN+rVV10": 1.36, "optB88-vdW": 1.26, "BEEF-vdW": 1.45}, {"member": "R = undec-10-enyl", "note": "Protons moved as it relaxed. In each cell the molecules have given 2 to the face, where by the equation they give 1. The values are of the relaxed structure.", "rev-vdW-DF2": 0.91, "r²SCAN+rVV10": 1.05, "optB88-vdW": 0.94, "BEEF-vdW": 1.1}, {"member": "R = undecyl", "note": "Protons moved as it relaxed. In each cell the molecules have given 2 to the face, where by the equation they give 1. The values are of the relaxed structure.", "rev-vdW-DF2": 0.69, "r²SCAN+rVV10": 0.81, "optB88-vdW": 0.71, "BEEF-vdW": 0.88}, {"member": "R = 12,12,12-trifluorododecyl", "note": "Protons moved as it relaxed. In each cell the molecules have given 2 to the face, where by the equation they give 1. The values are of the relaxed structure.", "rev-vdW-DF2": 1.5, "r²SCAN+rVV10": 1.63, "optB88-vdW": 1.53, "BEEF-vdW": 1.71}, {"member": "R = biphenyl-4-yl", "note": "Protons moved as it relaxed. In each cell the molecules have given 2 to the face, where by the equation they give 1. The values are of the relaxed structure.", "rev-vdW-DF2": 1.06, "r²SCAN+rVV10": 1.19, "optB88-vdW": 1.08, "BEEF-vdW": 1.25}, {"member": "R = dodecyl", "note": "Protons moved as it relaxed. In each cell the molecules have given 2 to the face, where by the equation they give 1. The values are of the relaxed structure.", "rev-vdW-DF2": 0.61, "r²SCAN+rVV10": 0.74, "optB88-vdW": 0.64, "BEEF-vdW": 0.82}, {"member": "R = octadecyl", "note": "Protons moved as it relaxed. In each cell the molecules have given 2 to the face, where by the equation they give 1. The values are of the relaxed structure.", "rev-vdW-DF2": 0.69, "r²SCAN+rVV10": 0.81, "optB88-vdW": 0.71, "BEEF-vdW": 0.88}], "agreement": {"margin": 0.3, "all methods": {"on_each_member's_sign": {"agree": 14, "disagree": 0, "too_close_to_tell": 1}, "on_each_pair's_order": {"agree": 70, "disagree": 0, "too_close_to_tell": 35}}, "r²SCAN+rVV10 against rev-vdW-DF2": {"on_each_member's_sign": {"agree": 14, "disagree": 0, "too_close_to_tell": 1}, "on_each_pair's_order": {"agree": 71, "disagree": 0, "too_close_to_tell": 34}, "mean_difference": 0.125, "mean_absolute_difference_as_percent_of_the_mean_size": 10.9, "mean_absolute_difference_in_changes_between_members_as_percent_of_their_mean_size": 1.3}, "optB88-vdW against rev-vdW-DF2": {"on_each_member's_sign": {"agree": 14, "disagree": 0, "too_close_to_tell": 1}, "on_each_pair's_order": {"agree": 72, "disagree": 0, "too_close_to_tell": 33}, "mean_difference": 0.0247, "mean_absolute_difference_as_percent_of_the_mean_size": 2.1, "mean_absolute_difference_in_changes_between_members_as_percent_of_their_mean_size": 0.6}, "BEEF-vdW against rev-vdW-DF2": {"on_each_member's_sign": {"agree": 14, "disagree": 0, "too_close_to_tell": 1}, "on_each_pair's_order": {"agree": 71, "disagree": 0, "too_close_to_tell": 34}, "mean_difference": 0.203, "mean_absolute_difference_as_percent_of_the_mean_size": 17.7, "mean_absolute_difference_in_changes_between_members_as_percent_of_their_mean_size": 1.8}}}]}